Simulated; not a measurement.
{"property": "how strain changes a point defect's energies", "host": "hexagonal La2O3", "formula": "La2O3", "defect": "a vacancy of O", "symbol": "v_O", "method": "Plane-wave PAW DFT, in a supercell of 120 sites with one k-point away from Γ, Gaussian smearing of 0.01 eV and no symmetry, at 0 K and without vibrations, dispersion or spin–orbit coupling. Each charge starts from its own lowest site, structure and spin, which a search of many sites, rebonded shapes and random moves had found in r²SCAN and HSE06, without strain and with an older build. HSE06 relaxed the atoms to 0.005 eV/Å without strain, and to 0.01 at each strain of the series. DD-r²SCAN and r²SCAN each moved the atoms again, without strain. Each method has its own lattice and elastic constants, and its cutoff's middle is 510 eV in HSE06, 570 eV in DD-r²SCAN and 570 eV in r²SCAN. DD-r²SCAN is a dielectric-dependent global hybrid on r²SCAN, whose 22.5% of exact exchange is the inverse of r²SCAN's optical permittivity. Each relaxed cell was searched for lower electronic states, with an open shell's net spin held. A strained one starts from the unstrained structure and magnetic order, so another form may come lower under strain. Dipoles come from the stress less the perfect supercell's, averaged over the defect's own symmetry. Charged formation energies have Kumagai and Oba's correction, with r²SCAN's static permittivity and its slope in the strain. Their dipoles take the band edge's own slope, in place of the program's estimated offset.", "known_error": "Against measurements, and as a share of their mean size, HSE06 missed the volumes of 12 dopants in Si, Ge, GaAs and diamond by 20% on average, the pressure shifts of 16 levels in Si, Ge, GaAs and InP by 19%, and the traceless dipoles of 6 defects in Si and diamond by 26%, with every clear sign right. Most of those levels' shifts are largely the band's own. No other host was checked, and so no oxide or nitride.", "definitions": "Strain and stress are positive in tension. The conventional cell's a lies along x and its b in the plane of x and y, and tensors are listed as xx, yy, zz, yz, xz and xy. The elastic dipole is minus the formation energy's slope in the strain, with the atoms' chemical potentials fixed. The relaxation volume is that energy's slope in the pressure, where 1 Å³ is 6.24 meV/GPa. It's the crystal's change of volume at a fixed number of sites. An atom's listed neighbours are only its nearest, and may leave out bonds that are over about a tenth longer. So these volumes and the series leave out the new site that a vacancy's atom may take elsewhere, which its formation volume and enthalpy would include. A charged defect's values depend on where its electrons go, and have the Fermi level tied to the valence band's top unless they name the conduction band. Where a strain splits either edge, dipoles and slopes take its mean, while the series takes the highest valence state and the lowest conduction one. In this host two valleys of the valence band's top are nearly level, so its slope is a blend of theirs. Under biaxial strain the crystal is a film on the named plane with a free face, and under uniaxial stress a bar along the named direction with free sides, both by linear elasticity. The values hold only for the printed form and its copies under the host's symmetry. Any form on an unlike site or along an unlike bond wasn't strained, though it can lie close in energy and have slopes of the other sign.", "notes": ["By the search it can also take the charge -2, at which it wasn't strained.", "All the methods share a supercell and k-point that needn't have the host's symmetry. Where an unpaired electron has nearly equal orbitals to choose from, that can pick one or turn the dipole."], "host_crystal": {"space_group": "P-3m1", "a_b_c_Å": {"HSE06": [3.919, 3.919, 6.139], "DD-r²SCAN": [3.923, 3.923, 6.111], "r²SCAN": [3.935, 3.935, 6.127]}, "volume_per_atom_Å3": {"HSE06": 16.33, "DD-r²SCAN": 16.29, "r²SCAN": 16.43}, "bulk_modulus_GPa": {"HSE06": 117, "DD-r²SCAN": 121, "r²SCAN": 116}, "elastic_constants_in_HSE06_GPa": {"C11": 215, "C12": 127, "C13": 83, "C14": 35, "C24": -35, "C33": 138, "C44": 63, "C56": 35, "C66": 44}, "band_gap_eV": {"HSE06": 5.28, "DD-r²SCAN": 6.05, "r²SCAN": 4.23}, "gap_under_pressure_meV_per_GPa": {"HSE06": 5.2, "DD-r²SCAN": 3.0, "r²SCAN": 1.8}, "dipole_to_add_per_unit_charge_for_the_conduction_band_in_HSE06_eV": [3.6, 3.6, -1.3, 0.0, 0.0, 0.0]}, "states": [{"charge": 2, "net_spin_μB": 0, "structure_in_HSE06": {"point_group_within_0.1_Å": "3m", "in_words": "A site of O, which in the perfect crystal has 4 neighbours at a mean 2.38 Å, is empty, with 3 La at 2.51 to 2.52 Å and 1 La at 2.73 Å from its middle. The host's other largest moves are O by 0.33 Å.", "nearest_atoms_Å": ["La 2.08 -1.19 0.77", "La -2.08 -1.19 0.77", "La 0.00 2.40 0.77", "La 0.00 0.01 -2.73", "O 0.00 -2.01 1.97"]}, "elastic_dipole_eV": {"HSE06": [1.4, 1.4, 3.4, 0.0, 0.0, 0.0], "DD-r²SCAN": [0.5, 0.5, 3.4, 0.0, 0.0, 0.0], "r²SCAN": [-0.5, -0.5, 4.3, 0.0, 0.0, 0.0]}, "relaxation_volume_Å3": {"HSE06": 3.6, "DD-r²SCAN": 3.1, "r²SCAN": 3.6}, "relaxation_volume_with_the_Fermi_level_at_the_conduction_band_Å3": {"HSE06": 5.3, "DD-r²SCAN": 4.0, "r²SCAN": 4.2}, "slopes_of_the_formation_energy": {"meV_per_%_of_biaxial_strain": {"(0 0 1)": {"HSE06": 12, "DD-r²SCAN": 33, "r²SCAN": 65}}, "meV_per_%_of_strain_under_uniaxial_stress": {"[1 0 0]": {"HSE06": 2, "DD-r²SCAN": 6, "r²SCAN": 12}}}}, {"charge": 1, "net_spin_μB": 1, "structure_in_HSE06": {"point_group_within_0.04_Å": "-3m", "in_words": "A site of O, which in the perfect crystal has 6 neighbours at a mean 2.73 Å, is empty, with 6 La at 2.83 Å from its middle. The largest moments, in μB, are 0.14 on La, 0.14 on La, 0.14 on La and 0.14 on La.", "nearest_atoms_Å": ["La 2.04 -1.18 1.55", "La -2.04 1.18 -1.57", "La 0.00 2.36 1.56", "La 2.04 1.18 -1.57", "La -2.04 -1.18 1.55", "La 0.00 -2.36 -1.57"]}, "elastic_dipole_eV": {"HSE06": [4.5, 4.5, 2.6, 0.0, 0.0, 0.0], "DD-r²SCAN": [4.5, 4.5, 2.7, 0.0, 0.0, 0.0], "r²SCAN": [3.8, 3.8, 2.9, 0.0, 0.0, 0.0]}, "relaxation_volume_Å3": {"HSE06": 4.6, "DD-r²SCAN": 4.5, "r²SCAN": 4.5}, "relaxation_volume_with_the_Fermi_level_at_the_conduction_band_Å3": {"HSE06": 5.4, "DD-r²SCAN": 4.9, "r²SCAN": 4.8}, "slopes_of_the_formation_energy": {"meV_per_%_of_biaxial_strain": {"(0 0 1)": {"HSE06": -58, "DD-r²SCAN": -55, "r²SCAN": -40}}, "meV_per_%_of_strain_under_uniaxial_stress": {"[1 0 0]": {"HSE06": -10, "DD-r²SCAN": -11, "r²SCAN": -8}}}}, {"charge": 0, "net_spin_μB": 0, "structure_in_HSE06": {"point_group_within_0.1_Å": "-3m", "in_words": "A site of O, which in the perfect crystal has 6 neighbours at a mean 2.73 Å, is empty, with 6 La at 2.79 Å from its middle.", "nearest_atoms_Å": ["La 2.00 -1.15 1.55", "La 2.00 1.16 -1.57", "La -2.00 -1.15 1.55", "La -2.00 1.16 -1.57", "La 0.00 2.31 1.56", "La 0.00 -2.31 -1.57"]}, "elastic_dipole_eV": {"HSE06": [5.8, 5.8, 5.0, 0.0, 0.0, 0.0], "DD-r²SCAN": [5.9, 5.9, 5.1, 0.0, 0.0, 0.0], "r²SCAN": [5.7, 5.7, 4.4, 0.0, 0.0, 0.0]}, "relaxation_volume_Å3": {"HSE06": 7.3, "DD-r²SCAN": 7.2, "r²SCAN": 6.7}, "slopes_of_the_formation_energy": {"meV_per_%_of_biaxial_strain": {"(0 0 1)": {"HSE06": -56, "DD-r²SCAN": -54, "r²SCAN": -58}}, "meV_per_%_of_strain_under_uniaxial_stress": {"[1 0 0]": {"HSE06": -10, "DD-r²SCAN": -10, "r²SCAN": -11}}}}], "levels": [{"transition": "(+2/+1)", "notes": ["These charges' lowest forms are different centres, on unlike sites. So this level and its shifts hold only if the defect can move from one to the other."], "above_the_valence_band_eV": {"HSE06": 3.68, "DD-r²SCAN": 4.09, "r²SCAN": 2.96}, "growth_of_its_distance_from_the_valence_band_meV_per_GPa": {"HSE06": 6, "DD-r²SCAN": 9, "r²SCAN": 6}, "growth_of_its_distance_from_the_conduction_band_meV_per_GPa": {"HSE06": -1, "DD-r²SCAN": -6, "r²SCAN": -4}}, {"transition": "(+1/0)", "above_the_valence_band_eV": {"HSE06": 4.15, "DD-r²SCAN": 4.68, "r²SCAN": 3.49}, "growth_of_its_distance_from_the_valence_band_meV_per_GPa": {"HSE06": 17, "DD-r²SCAN": 17, "r²SCAN": 14}, "growth_of_its_distance_from_the_conduction_band_meV_per_GPa": {"HSE06": -11, "DD-r²SCAN": -14, "r²SCAN": -12}}], "agreement_of_the_methods": "Each of the defect's volumes and slopes has 3 methods. Of the 15 that aren't close to zero, they agree on every sign, and their range is a median 18% of the largest size. They agree on the order of the charges' volumes.", "series_in_HSE06": {"hydrostatic_pressure": {"volume_change_%": [-1.5, 0.0, 1.5], "pressure_GPa": [1.81, 0.0, -1.7], "band_gap_eV": [5.284, 5.28, 5.272], "charge_+2": {"change_in_formation_energy_meV": [41, 0, -50], "the_same_at_the_conduction_band_meV": [50, 0, -65], "mean_distance_from_an_empty_site_of_O_to_its_neighbours_Å": [2.555, 2.568, 2.582]}, "charge_+1": {"change_in_formation_energy_meV": [49, 0, -55], "the_same_at_the_conduction_band_meV": [53, 0, -63], "mean_distance_from_an_empty_site_of_O_to_its_neighbours_Å": [2.808, 2.83, 2.853]}, "charge_0": {"change_in_formation_energy_meV": [77, 0, -82], "mean_distance_from_an_empty_site_of_O_to_its_neighbours_Å": [2.77, 2.791, 2.812]}, "(+2/+1)_between_different_centres_above_the_valence_band_eV": [3.684, 3.676, 3.671], "(+1/0)_above_the_valence_band_eV": [4.176, 4.148, 4.121]}, "biaxial_strain_on_(0 0 1)": {"strain_%": [-2.0, -1.0, 0.0, 1.0, 2.0], "stress_GPa": [-5.24, -2.52, 0.0, 2.3, 4.39], "volume_change_per_unit_strain": 0.79, "band_gap_eV": [5.377, 5.353, 5.28, 5.163, 5.05], "rise_of_the_valence_top_beyond_its_mean_slope_meV": [62, 15, 0, 29, 56], "charge_+2": {"change_in_formation_energy_meV": [63, 13, 0, 51, 69], "the_same_at_the_conduction_band_meV": [257, 159, 0, -183, -390], "mean_distance_from_an_empty_site_of_O_to_its_neighbours_Å": [2.538, 2.554, 2.568, 2.582, 2.594]}, "charge_+1": {"change_in_formation_energy_meV": [172, 71, 0, -30, -64], "the_same_at_the_conduction_band_meV": [270, 145, 0, -146, -293], "mean_distance_from_an_empty_site_of_O_to_its_neighbours_Å": [2.811, 2.821, 2.83, 2.84, 2.85]}, "charge_0": {"change_in_formation_energy_meV": [111, 56, 0, -57, -115], "mean_distance_from_an_empty_site_of_O_to_its_neighbours_Å": [2.773, 2.782, 2.791, 2.8, 2.809]}, "(+2/+1)_between_different_centres_above_the_valence_band_eV": [3.785, 3.735, 3.676, 3.596, 3.543], "(+1/0)_above_the_valence_band_eV": [4.087, 4.132, 4.148, 4.12, 4.097]}, "uniaxial_stress_along_[1 0 0]": {"strain_%": [-1.0, 0.0, 1.0], "stress_GPa": [-0.83, 0.0, 0.81], "volume_change_per_unit_strain": 0.13, "band_gap_eV": [5.257, 5.28, 5.249], "rise_of_the_valence_top_beyond_its_mean_slope_meV": [35, 0, 14], "charge_+2": {"change_in_formation_energy_meV": [66, 0, 26], "the_same_at_the_conduction_band_meV": [20, 0, -35], "mean_distance_from_an_empty_site_of_O_to_its_neighbours_Å": [2.565, 2.568, 2.571]}, "charge_+1": {"change_in_formation_energy_meV": [46, 0, 6], "the_same_at_the_conduction_band_meV": [23, 0, -25], "mean_distance_from_an_empty_site_of_O_to_its_neighbours_Å": [2.828, 2.83, 2.832]}, "charge_0": {"change_in_formation_energy_meV": [11, 0, -8], "mean_distance_from_an_empty_site_of_O_to_its_neighbours_Å": [2.789, 2.791, 2.792]}, "(+2/+1)_between_different_centres_above_the_valence_band_eV": [3.656, 3.676, 3.656], "(+1/0)_above_the_valence_band_eV": [4.113, 4.148, 4.133]}}, "run_times": ["HSE06 relaxation and search for lower states of the perfect supercell, in the DFT code (120 atoms): 48 s on one H200.", "HSE06 relaxation and search for lower states, in the DFT code (119 atoms): 30 s on one H100.", "HSE06 relaxations and searches for lower states under strain of the perfect supercell, in the DFT code, 3 runs (120 atoms): 49 to 87 s each on one H200.", "HSE06 relaxations and searches for lower states under strain, in the DFT code, 3 runs (119 atoms): 153 to 201 s each on one H200.", "HSE06 relaxation and search for lower states, in the DFT code, 2 runs (119 atoms): 32 to 34 s each on one H200.", "DD-r²SCAN relaxation and search for lower states of the perfect supercell, in the DFT code (120 atoms): 39 s on one H200.", "DD-r²SCAN relaxation and search for lower states, in the DFT code, 2 runs (119 atoms): 37 to 43 s each on one H200.", "DD-r²SCAN relaxation and search for lower states, in the DFT code (119 atoms): 56 s on one H100.", "r²SCAN relaxation and search for lower states of the perfect supercell, in the DFT code (120 atoms): 177 s on 8 vCPUs (AMD EPYC).", "r²SCAN relaxation and search for lower states, in the DFT code, 3 runs (119 atoms): 221 to 353 s each on 8 vCPUs (AMD EPYC)."]}